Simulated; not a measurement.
{"material": "Cm AlGa₃N₄(010) [wurtzite (11-20)] on Pm-3m LaAlO₃(100)", "family": "junctions of semiconductors and insulators", "design": {"substrate": "LaAlO3 Pm-3m", "film": "AlGa3N4", "fit": 1}, "method": "One abrupt interface between two stoichiometric slabs in vacuum, at 0 K, with the film strained to the substrate. Indices are on the axes of each space group's standard setting. Each crystal was relaxed beforehand in r²SCAN+rVV10 in VASP. The learned potential PET-MAD ranked its faces and endings, and with D3 chose the arrangement, and but for magnetic metals and some other magnets set the film's thinning and inner displacements and each slab's far face, which DFT holds as they are. r²SCAN+rVV10 in our DFT code (PAW, 480 eV, dipole correction) relaxed up to 6 Å on each side of the interface, and the same atoms of each slab alone, for up to three pairs of endings. The values are those of the pair with the highest work of separation less the cost of its two cuts, which is the potential's less what the bare slabs gain in DFT. Band edges are those of the unstrained bulk crystals in HSE06, plus any spin–orbit shift from r²SCAN in VASP, lined up by the atoms' potentials in each slab's middle, and followed to the interface along any field there.", "check_against_measurements": {"summary": "The valence offsets were compared with published measurements on 103 pairs, whatever face was measured, and the conduction offsets on 40, many of them derived from measured gaps. They were 0.91 and 0.93 eV off (root mean square). Half of the valence offsets were within 0.38 eV, but 19 missed by over 1 eV, and the worst by 3.9 eV. Sorted afterwards, those with a face that is said to be made neutral by a partly filled plane, or with a warning of a field, did no better than predicting no change, and those with a gap of over 6 eV were about 1.2 eV off. The work and the dipole are unchecked. About a fifth of the library was added after this comparison: most of its magnets, ordered alloys and semimetals, every crystal of over 24 atoms, and those with Pr, Nd or a noble gas.", "properties": {"valence offset": {"bar": "missed, with a mean error in a change of 0.92 eV, against a bar of 0.35 and 1.76 for predicting no change", "least_change_taken_as_resolved": "0.95 eV"}, "conduction offset": {"bar": "missed, with a mean error in a change of 0.70 eV, against a bar of 0.35 and 1.42 for predicting no change", "least_change_taken_as_resolved": "0.95 eV"}}}, "known_limit": "Our DFT code often warns that a k-mesh, which is shifted off Γ, lacks the crystal's symmetry. For 107 bulk crystals with that warning, the HSE06 gaps were within 0.1 eV of VASP's. Its effect on the slabs is untested.", "warnings": ["AlGa₃N₄ is a small ordered cell, which stands for a crystal whose mixed atoms are usually disordered. Its gap and band edges may differ from a random one's by a few tenths of an eV.", "Nothing tests how far the two crystals would react in time, or whether this interface could be grown. Other faces, endings or oxygen contents can give very different values."], "caution": "Some of these results are doubtful; see the notes after them.", "substrate": {"formula": "LaAlO3", "space_group": "Pm-3m", "lattice_lengths_A": [3.775, 3.775, 3.775], "face": "(100)", "cells_in_the_ending": 4, "outer_planes_before_relaxing": "Al₄O₇, La₄O₄ at 1.9 Å", "on_the_relaxed_bare_face": "each element's outermost atom lies at a depth of 0.0 Å for O, 0.1 Å for Al and 1.9 Å for La", "hse06_gap_eV": 4.87, "r2scan_rvv10_gap_without_spin_orbit_coupling_eV": 4.0, "spin_orbit_coupling_included": true, "bare_ionisation_energy_eV": 7.07, "bare_electron_affinity_eV": 2.2}, "film": {"formula": "AlGa3N4", "space_group": "Cm", "lattice_lengths_A": [11.642, 3.161, 5.475], "face": "(010)", "cells_in_the_ending": 1, "outer_planes_before_relaxing": "AlGa₃N₄, AlGa₃N₄ at 1.6 Å", "on_the_relaxed_bare_face": "each element's outermost atom lies at a depth of 0.0 Å for N, 0.2 Å for Ga and 0.3 Å for Al", "note": "The lattice lengths are the unstrained crystal's, and the bare levels the strained film's.", "hse06_gap_eV": 3.73, "r2scan_rvv10_gap_without_spin_orbit_coupling_eV": 2.87, "spin_orbit_coupling_included": true, "bare_ionisation_energy_eV": 6.72, "bare_electron_affinity_eV": 2.98}, "fit": "2 cells of AlGa₃N₄(010) on 8 of LaAlO₃(100), with [001] along [011], in 114.0 Å² and 392 atoms; the film is strained by +3.9% and −2.5% in the plane and +0.1% along its normal", "values": {"valence_offset_eV": 1.49, "conduction_offset_eV": 0.35, "work_of_separation_J_per_m2": 2.74, "shortest_distance_across_A": 1.86, "interface_dipole_eV": 1.14, "alignment": "staggered (type II), with the lower conduction edge in LaAlO₃ and the higher valence edge in AlGa₃N₄"}, "standard_errors": {}, "definitions": {"valence_offset_eV": "The film's valence edge less the substrate's.", "conduction_offset_eV": "The film's conduction edge less the substrate's.", "work_of_separation_J_per_m2": "The energy to part the interface into two relaxed slabs, with the film still strained.", "shortest_distance_across_A": "The shortest distance between an atom of the substrate and one of the film.", "interface_dipole_eV": "How far joining raises the film's levels against the substrate's, from where a common vacuum level puts them."}, "search": ["the learned potential PET-MAD, with D3's dispersion, relaxed 64 placings of 3 pairs of endings, and has a work of separation of 2.76 J/m² for this one", "LaAlO₃(100) is made neutral by a partly filled outer plane, and ends, before relaxing and in 4 cells of its face, in Al₄O₇, La₄O₄ at 1.9 Å", "AlGa₃N₄ ends, before relaxing and in one cell of its face, in AlGa₃N₄, AlGa₃N₄ at 1.6 Å", "AlGa₃N₄'s indices are on its ordered cell's axes, and its (010) is the (11-20) face of its parent wurtzite"], "other_endings": ["in the same DFT with LaAlO₃ ending in O, La₄O₄ at 1.9 Å, which ranks 0.44 J/m² behind: valence offset +1.78 eV, conduction offset +0.64 eV, dipole +2.28 eV and work of separation 2.30 J/m², with a bare ionisation energy of 6.21 eV for LaAlO₃ and Al–O nearest across (its joined cell's furthest atom, of O, moved 0.66 Å; less sure, for the start of a reaction or of mixing)", "in the same DFT with LaAlO₃ ending in La₂O₂, Al₄O₈ at 1.9 Å, which ranks 1.38 J/m² behind: valence offset +0.59 eV, conduction offset −0.55 eV, dipole +2.34 eV and work of separation 1.54 J/m², with a bare ionisation energy of 4.96 eV for LaAlO₃ and Al–O nearest across (its joined cell's furthest atom, of Al, moved 0.46 Å)"], "bonding": "shortest distance across 1.86 Å (N–Al, the film's atom first); contacts within 1.17 times their covalent radii and 0.7 Å of both atoms' shortest: N–Al 7.0 per nm² at 1.86–1.90 Å, Al–O 1.8 per nm² at 1.88–1.89 Å, Ga–O 5.3 per nm² at 2.00–2.13 Å", "structure": {"cell_A": [[7.55, 7.55, 0.0], [-7.55, 7.55, 0.0], [0.0, 0.0, 51.2]], "symbols": "O La O La O La O La O Al O O Al O O Al O O Al O O La O La O La O La O Al O O Al O O Al O O Al O O La O La O La O La O Al O O Al O O Al O O Al O O La O La O La O La O Al O O Al O O Al O O Al O O La O La O La O La O Al O O Al O Al O O Al O O O La O La O La O La O Al O O Al O O Al O O Al O O La O La O La O La O Al O O Al O O Al O O Al O O La O La O La O La O Al O O Al O O Al O O Al O O La O La O La O La O Al O O Al O O Al O O Al O O La O La O La O La O Al O O Al O Al O O Al O O Ga Ga Ga Al N N N N Ga Ga Ga Al N N N N Ga Ga Ga Al N N N N Ga Ga Ga Al N N N N Ga Ga Ga Al N N N N Ga Ga Ga Al N N N N Ga Ga Ga Al N N N N Ga Ga Ga Al N N N N Ga Ga Ga Al N N N N Ga Ga Ga Al N N N N Ga Ga Ga Al N N N N Ga Ga Ga Al N N N N Ga Ga Ga Al N N N N Ga Ga Ga Al N N N N Ga Ga Ga Al N N N N Ga Ga Ga Al N N N N Ga Ga Ga Al N N N N Ga Ga Ga Al N N N N Ga Ga Ga Al N N N N Ga Ga Ga Al N N N N Ga Ga Ga Al N N N N Ga Ga Ga Al N N N N Ga Ga Ga Al N N N N Ga Ga Ga Al N N N N", "substrate_atoms": 200, "positions_from_the_learned_potential_A": [[-1.89, 11.32, 6.83], [7.52, 7.55, 8.41], [5.66, 6.03, 8.29], [-0.15, 3.78, 8.12], [-1.89, 9.06, 8.29], [-3.74, 7.55, 8.41], [1.88, 5.67, 8.14], [-3.62, 11.32, 8.13], [-5.66, 9.43, 8.14], [5.66, 5.68, 10.15], [-0.0, 5.67, 10.12], [-1.89, 7.55, 10.41], [-1.89, 9.41, 10.15], [-0.0, 1.87, 10.12], [-1.89, 11.32, 9.92], [1.89, 5.62, 10.07], [3.77, 5.67, 10.12], [-5.66, 7.55, 10.1], [1.89, 1.93, 10.07], [-3.78, 9.42, 10.12], [1.89, 3.77, 10.2], [-7.52, 7.55, 12.04], [-1.89, 13.09, 12.02], [0.01, 3.78, 12.01], [-1.89, 9.56, 12.02], [-3.81, 7.55, 12.04], [1.89, 5.69, 12.02], [3.76, 3.78, 12.01], [-5.66, 9.4, 12.02], [5.66, 5.66, 13.91], [0.0, 5.66, 13.91], [-1.89, 7.55, 13.91], [-1.89, 9.44, 13.91], [0.0, 1.89, 13.91], [-1.89, 11.32, 13.91], [1.89, 5.66, 13.91], [3.77, 5.66, 13.91], [-5.66, 7.55, 13.91], [1.89, 1.89, 13.91], [-3.77, 9.44, 13.91], [1.89, 3.77, 13.91], [0.0, 0.0, 15.79], [5.66, 5.66, 15.79], [0.0, 3.77, 15.79], [-1.89, 9.44, 15.79], [-3.77, 7.55, 15.79], [1.89, 5.66, 15.79], [-3.77, 11.32, 15.79], [1.89, 1.89, 15.79], [5.66, 5.66, 17.68], [0.0, 5.66, 17.68], [-1.89, 7.55, 17.68], [-1.89, 9.44, 17.68], [0.0, 1.89, 17.68], [-1.89, 11.32, 17.68], [1.89, 5.66, 17.68], [3.77, 5.66, 17.68], [-5.66, 7.55, 17.68], [1.89, 1.89, 17.68], [-3.77, 9.44, 17.68], [1.89, 3.77, 17.68], [0.0, 0.0, 19.57], [5.66, 5.66, 19.57], [0.0, 3.77, 19.57], [-1.89, 9.44, 19.57], [-3.77, 7.55, 19.57], [1.89, 5.66, 19.57], [-3.77, 11.32, 19.57], [1.89, 1.89, 19.57], [-1.86, 13.22, 21.47], [0.0, 5.71, 21.34], [-1.94, 7.56, 21.49], [-1.93, 9.43, 21.45], [-0.01, 1.84, 21.53], [-1.85, 11.32, 21.48], [1.86, 5.64, 21.44], [3.78, 5.62, 21.52], [-5.63, 7.54, 21.51], [-5.63, 9.45, 21.45], [-3.77, 9.47, 21.35], [1.86, 3.77, 21.38], [-7.51, 7.58, 23.32], [-1.63, 13.18, 23.43], [0.0, 3.74, 23.28], [-2.16, 9.49, 23.53], [-3.88, 7.55, 23.35], [1.74, 5.45, 23.35], [3.72, 3.85, 23.31], [-5.45, 9.56, 23.37], [5.7, 5.82, 25.32], [-0.06, 4.98, 25.46], [-1.26, 7.49, 25.49], [-1.93, 9.15, 25.33], [0.02, 2.08, 24.87], [1.84, 5.62, 25.27], [3.89, 5.77, 24.86], [-5.86, 7.45, 24.9], [1.85, 1.91, 25.28], [-3.73, 8.73, 25.59], [2.47, 3.71, 25.47], [-1.89, 3.78, 6.83], [-0.03, 7.55, 8.41], [-1.89, 6.03, 8.29], [-0.15, 11.33, 8.12], [5.66, 9.06, 8.29], [3.81, 7.55, 8.41], [-5.67, 5.67, 8.14], [-3.62, 3.77, 8.13], [1.89, 9.43, 8.14], [-1.89, 5.68, 10.15], [-0.0, 13.22, 10.12], [5.66, 7.55, 10.41], [5.66, 9.41, 10.15], [-0.0, 9.42, 10.12], [-1.89, 3.77, 9.92], [1.89, 13.17, 10.07], [-3.78, 5.67, 10.12], [1.89, 7.55, 10.1], [1.89, 9.48, 10.07], [3.77, 9.42, 10.12], [1.89, 11.32, 10.2], [0.03, 7.55, 12.04], [-1.89, 5.54, 12.02], [0.01, 11.33, 12.01], [-1.89, 2.01, 12.02], [3.74, 7.55, 12.04], [-5.66, 5.69, 12.02], [3.76, 11.33, 12.01], [1.89, 9.4, 12.02], [-1.89, 5.66, 13.91], [-0.0, 13.21, 13.91], [5.66, 7.55, 13.91], [-1.89, 1.89, 13.91], [0.0, 9.44, 13.91], [-1.89, 3.77, 13.91], [-5.66, 5.66, 13.91], [-3.77, 5.66, 13.91], [1.89, 7.55, 13.91], [1.89, 9.44, 13.91], [3.77, 9.44, 13.91], [1.89, 11.32, 13.91], [0.0, 7.55, 15.79], [-1.89, 5.66, 15.79], [0.0, 11.32, 15.79], [-1.89, 1.89, 15.79], [3.77, 7.55, 15.79], [-5.66, 5.66, 15.79], [3.77, 11.32, 15.79], [1.89, 9.44, 15.79], [-1.89, 5.66, 17.68], [-0.0, 13.21, 17.68], [5.66, 7.55, 17.68], [-1.89, 1.89, 17.68], [0.0, 9.44, 17.68], [-1.89, 3.77, 17.68], [-5.66, 5.66, 17.68], [-3.77, 5.66, 17.68], [1.89, 7.55, 17.68], [1.89, 9.44, 17.68], [3.77, 9.44, 17.68], [1.89, 11.32, 17.68], [0.0, 7.55, 19.57], [-1.89, 5.66, 19.57], [0.0, 11.32, 19.57], [-1.89, 1.89, 19.57], [3.77, 7.55, 19.57], [-5.66, 5.66, 19.57], [3.77, 11.32, 19.57], [1.89, 9.44, 19.57], [-1.86, 5.68, 21.47], [0.0, 13.26, 21.34], [5.62, 7.56, 21.49], [5.62, 9.43, 21.46], [-0.01, 9.4, 21.53], [-1.85, 3.77, 21.48], [1.85, 13.19, 21.44], [-3.77, 5.62, 21.53], [1.92, 7.54, 21.5], [1.92, 9.45, 21.45], [3.78, 9.47, 21.35], [1.86, 11.32, 21.38], [0.04, 7.59, 23.32], [-1.64, 5.63, 23.41], [0.0, 11.28, 23.29], [5.42, 9.49, 23.5], [3.67, 7.55, 23.35], [1.72, 13.0, 23.36], [-3.82, 3.85, 23.3], [2.11, 9.56, 23.35], [-1.84, 5.82, 25.29], [-0.07, 12.48, 25.53], [6.28, 7.49, 25.49], [5.63, 9.16, 25.32], [0.04, 9.62, 24.84], [1.85, 13.15, 25.27], [-3.65, 5.78, 24.83], [1.69, 7.45, 24.88], [1.88, 9.45, 25.26], [3.81, 8.8, 25.51], [2.47, 11.27, 25.46], [-1.98, 6.62, 44.13], [-2.87, 9.52, 44.12], [1.79, 2.83, 44.13], [0.92, 5.71, 44.09], [-3.43, 7.76, 44.27], [-4.01, 10.95, 44.37], [0.39, 4.0, 44.32], [-0.21, 7.09, 44.32], [-0.13, 0.75, 42.81], [-0.77, 3.86, 42.8], [-0.12, 8.27, 42.8], [-4.54, 7.63, 42.78], [2.19, 5.89, 42.75], [-2.15, 5.28, 42.77], [-5.3, 5.92, 42.76], [-5.89, 9.02, 42.77], [-2.03, 6.4, 41.16], [-2.66, 9.54, 41.16], [1.75, 2.61, 41.16], [1.12, 5.75, 41.15], [-3.49, 7.78, 41.17], [-4.04, 10.96, 41.19], [0.35, 4.03, 41.18], [-0.23, 7.14, 41.18], [-0.14, 0.73, 39.6], [-0.77, 3.87, 39.6], [-0.14, 8.27, 39.6], [-4.53, 7.64, 39.6], [2.18, 5.88, 39.6], [-2.15, 5.28, 39.6], [-5.31, 5.92, 39.6], [-5.9, 9.02, 39.6], [-2.03, 6.4, 38.02], [-2.65, 9.53, 38.02], [1.75, 2.6, 38.02], [1.13, 5.75, 38.02], [-3.48, 7.77, 38.02], [-4.04, 10.95, 38.02], [0.36, 4.03, 38.02], [-0.23, 7.14, 38.02], [-0.14, 0.73, 36.43], [-0.77, 3.87, 36.43], [-0.14, 8.27, 36.43], [-4.53, 7.64, 36.43], [2.18, 5.88, 36.43], [-2.15, 5.28, 36.43], [-5.31, 5.92, 36.43], [-5.9, 9.02, 36.43], [-2.03, 6.4, 34.85], [-2.65, 9.53, 34.85], [1.75, 2.6, 34.85], [1.13, 5.75, 34.85], [-3.48, 7.77, 34.85], [-4.04, 10.95, 34.85], [0.36, 4.03, 34.85], [-0.23, 7.14, 34.85], [-0.14, 0.73, 33.27], [-0.77, 3.87, 33.27], [-0.14, 8.27, 33.27], [-4.53, 7.64, 33.27], [2.18, 5.88, 33.27], [-2.15, 5.28, 33.27], [-5.31, 5.92, 33.27], [-5.9, 9.02, 33.27], [-2.04, 6.4, 31.69], [-2.65, 9.54, 31.69], [1.74, 2.6, 31.7], [1.13, 5.76, 31.7], [-3.48, 7.78, 31.69], [-4.05, 10.94, 31.7], [0.37, 4.03, 31.7], [-0.24, 7.12, 31.7], [-0.16, 0.73, 30.13], [-0.76, 3.89, 30.13], [-0.16, 8.26, 30.13], [-4.52, 7.65, 30.11], [2.19, 5.91, 30.14], [-2.17, 5.28, 30.11], [-5.29, 5.93, 30.13], [-5.91, 9.0, 30.14], [-2.08, 6.38, 28.51], [-2.64, 9.57, 28.52], [1.73, 2.59, 28.57], [1.15, 5.79, 28.56], [-3.45, 7.81, 28.52], [-4.07, 10.91, 28.56], [0.41, 4.06, 28.57], [-0.28, 7.1, 28.54], [-0.17, 0.78, 27.09], [-0.72, 3.95, 27.04], [-0.16, 8.33, 27.08], [-4.55, 7.72, 26.97], [2.27, 5.94, 27.09], [-2.21, 5.15, 27.0], [-5.22, 5.97, 27.06], [-5.95, 8.97, 27.08], [1.79, 10.4, 44.13], [0.9, 13.3, 44.12], [5.56, 6.6, 44.13], [4.69, 9.49, 44.09], [0.35, 11.53, 44.27], [-0.24, 14.72, 44.37], [4.17, 7.78, 44.32], [3.56, 10.87, 44.32], [3.65, 4.52, 42.81], [3.0, 7.64, 42.8], [-3.9, 4.5, 42.8], [-0.76, 11.4, 42.78], [-1.58, 2.11, 42.75], [1.62, 9.05, 42.77], [-1.52, 9.69, 42.76], [-2.11, 12.79, 42.77], [1.74, 10.18, 41.16], [1.12, 13.31, 41.16], [5.52, 6.39, 41.16], [4.9, 9.53, 41.15], [0.28, 11.55, 41.17], [-0.26, 14.73, 41.19], [4.13, 7.8, 41.18], [3.54, 10.92, 41.18], [3.63, 4.51, 39.6], [3.01, 7.64, 39.6], [-3.92, 4.49, 39.6], [-0.76, 11.42, 39.6], [-1.59, 2.11, 39.6], [1.62, 9.06, 39.6], [-1.53, 9.69, 39.6], [-2.12, 12.8, 39.6], [1.75, 10.17, 38.02], [1.12, 13.31, 38.02], [5.52, 6.38, 38.02], [4.9, 9.53, 38.02], [0.29, 11.55, 38.02], [-0.27, 14.72, 38.02], [4.13, 7.81, 38.02], [3.54, 10.91, 38.02], [3.63, 4.51, 36.43], [3.01, 7.64, 36.43], [-3.92, 4.49, 36.43], [-0.76, 11.42, 36.43], [-1.59, 2.11, 36.43], [1.62, 9.06, 36.43], [-1.53, 9.69, 36.43], [-2.12, 12.8, 36.43], [1.75, 10.17, 34.85], [1.12, 13.31, 34.85], [5.52, 6.38, 34.85], [4.9, 9.53, 34.85], [0.29, 11.55, 34.85], [-0.27, 14.72, 34.85], [4.13, 7.81, 34.85], [3.54, 10.91, 34.85], [3.63, 4.51, 33.27], [3.01, 7.64, 33.27], [-3.92, 4.49, 33.27], [-0.76, 11.42, 33.27], [-1.59, 2.11, 33.27], [1.62, 9.06, 33.27], [-1.53, 9.69, 33.27], [-2.12, 12.8, 33.27], [1.74, 10.18, 31.7], [1.12, 13.32, 31.7], [5.52, 6.38, 31.69], [4.9, 9.53, 31.7], [0.3, 11.56, 31.7], [-0.27, 14.71, 31.7], [4.14, 7.81, 31.7], [3.53, 10.9, 31.7], [3.62, 4.51, 30.12], [3.02, 7.66, 30.12], [-3.92, 4.49, 30.13], [-0.75, 11.43, 30.12], [-1.59, 2.13, 30.13], [1.6, 9.05, 30.13], [-1.52, 9.7, 30.11], [-2.14, 12.78, 30.12], [1.72, 10.18, 28.56], [1.15, 13.35, 28.54], [5.48, 6.34, 28.53], [4.91, 9.56, 28.55], [0.33, 11.59, 28.56], [-0.31, 14.68, 28.55], [4.19, 7.83, 28.54], [3.51, 10.87, 28.56], [3.55, 4.5, 27.02], [3.0, 7.71, 27.03], [-4.0, 4.49, 27.03], [-0.71, 11.52, 27.01], [-1.52, 2.21, 27.05], [1.58, 9.01, 27.07], [-1.46, 9.81, 27.0], [-2.2, 12.67, 27.02]], "relaxed_positions_A": [[-1.89, 11.32, 6.83], [7.52, 7.55, 8.41], [5.66, 6.03, 8.29], [-0.15, 3.78, 8.12], [-1.89, 9.06, 8.29], [-3.74, 7.55, 8.41], [1.88, 5.67, 8.14], [-3.62, 11.32, 8.13], [-5.66, 9.43, 8.14], [5.66, 5.68, 10.15], [-0.0, 5.67, 10.12], [-1.89, 7.55, 10.41], [-1.89, 9.41, 10.15], [-0.0, 1.87, 10.12], [-1.89, 11.32, 9.92], [1.89, 5.62, 10.07], [3.77, 5.67, 10.12], [-5.66, 7.55, 10.1], [1.89, 1.93, 10.07], [-3.78, 9.42, 10.12], [1.89, 3.77, 10.2], [-7.52, 7.55, 12.04], [-1.89, 13.09, 12.02], [0.01, 3.78, 12.01], [-1.89, 9.56, 12.02], [-3.81, 7.55, 12.04], [1.89, 5.69, 12.02], [3.76, 3.78, 12.01], [-5.66, 9.4, 12.02], [5.66, 5.66, 13.91], [0.0, 5.66, 13.91], [-1.89, 7.55, 13.91], [-1.89, 9.44, 13.91], [0.0, 1.89, 13.91], [-1.89, 11.32, 13.91], [1.89, 5.66, 13.91], [3.77, 5.66, 13.91], [-5.66, 7.55, 13.91], [1.89, 1.89, 13.91], [-3.77, 9.44, 13.91], [1.89, 3.77, 13.91], [0.0, 0.0, 15.79], [5.66, 5.66, 15.79], [0.0, 3.77, 15.79], [-1.89, 9.44, 15.79], [-3.77, 7.55, 15.79], [1.89, 5.66, 15.79], [-3.77, 11.32, 15.79], [1.89, 1.89, 15.79], [5.66, 5.66, 17.68], [0.0, 5.66, 17.68], [-1.89, 7.55, 17.68], [-1.89, 9.44, 17.68], [0.0, 1.89, 17.68], [-1.89, 11.32, 17.68], [1.89, 5.66, 17.68], [3.77, 5.66, 17.68], [-5.66, 7.55, 17.68], [1.89, 1.89, 17.68], [-3.77, 9.44, 17.68], [1.89, 3.77, 17.68], [0.0, 0.0, 19.57], [5.66, 5.66, 19.57], [0.0, 3.77, 19.57], [-1.89, 9.44, 19.57], [-3.77, 7.55, 19.57], [1.89, 5.66, 19.57], [-3.77, 11.32, 19.57], [1.89, 1.89, 19.57], [-1.86, 13.22, 21.48], [0.0, 5.72, 21.34], [-1.94, 7.56, 21.5], [-1.93, 9.44, 21.46], [-0.01, 1.84, 21.54], [-1.85, 11.32, 21.49], [1.86, 5.64, 21.45], [3.78, 5.63, 21.53], [-5.63, 7.55, 21.52], [-5.63, 9.45, 21.46], [-3.77, 9.48, 21.35], [1.86, 3.77, 21.38], [-7.51, 7.58, 23.33], [-1.64, 13.18, 23.44], [0.0, 3.75, 23.29], [-2.16, 9.5, 23.54], [-3.87, 7.56, 23.36], [1.73, 5.46, 23.36], [3.73, 3.85, 23.32], [-5.45, 9.56, 23.38], [5.7, 5.81, 25.33], [-0.06, 4.98, 25.47], [-1.27, 7.49, 25.49], [-1.92, 9.15, 25.34], [0.01, 2.07, 24.88], [1.84, 5.62, 25.28], [3.89, 5.76, 24.87], [-5.85, 7.45, 24.92], [1.85, 1.9, 25.29], [-3.72, 8.72, 25.6], [2.47, 3.7, 25.47], [-1.89, 3.78, 6.83], [-0.03, 7.55, 8.41], [-1.89, 6.03, 8.29], [-0.15, 11.33, 8.12], [5.66, 9.06, 8.29], [3.81, 7.55, 8.41], [-5.67, 5.67, 8.14], [-3.62, 3.77, 8.13], [1.89, 9.43, 8.14], [-1.89, 5.68, 10.15], [-0.0, 13.22, 10.12], [5.66, 7.55, 10.41], [5.66, 9.41, 10.15], [-0.0, 9.42, 10.12], [-1.89, 3.77, 9.92], [1.89, 13.17, 10.07], [-3.78, 5.67, 10.12], [1.89, 7.55, 10.1], [1.89, 9.48, 10.07], [3.77, 9.42, 10.12], [1.89, 11.32, 10.2], [0.03, 7.55, 12.04], [-1.89, 5.54, 12.02], [0.01, 11.33, 12.01], [-1.89, 2.01, 12.02], [3.74, 7.55, 12.04], [-5.66, 5.69, 12.02], [3.76, 11.33, 12.01], [1.89, 9.4, 12.02], [-1.89, 5.66, 13.91], [0.0, 13.21, 13.91], [5.66, 7.55, 13.91], [-1.89, 1.89, 13.91], [0.0, 9.44, 13.91], [-1.89, 3.77, 13.91], [-5.66, 5.66, 13.91], [-3.77, 5.66, 13.91], [1.89, 7.55, 13.91], [1.89, 9.44, 13.91], [3.77, 9.44, 13.91], [1.89, 11.32, 13.91], [0.0, 7.55, 15.79], [-1.89, 5.66, 15.79], [0.0, 11.32, 15.79], [-1.89, 1.89, 15.79], [3.77, 7.55, 15.79], [-5.66, 5.66, 15.79], [3.77, 11.32, 15.79], [1.89, 9.44, 15.79], [-1.89, 5.66, 17.68], [0.0, 13.21, 17.68], [5.66, 7.55, 17.68], [-1.89, 1.89, 17.68], [0.0, 9.44, 17.68], [-1.89, 3.77, 17.68], [-5.66, 5.66, 17.68], [-3.77, 5.66, 17.68], [1.89, 7.55, 17.68], [1.89, 9.44, 17.68], [3.77, 9.44, 17.68], [1.89, 11.32, 17.68], [0.0, 7.55, 19.57], [-1.89, 5.66, 19.57], [0.0, 11.32, 19.57], [-1.89, 1.89, 19.57], [3.77, 7.55, 19.57], [-5.66, 5.66, 19.57], [3.77, 11.32, 19.57], [1.89, 9.44, 19.57], [-1.86, 5.68, 21.48], [-0.0, 13.27, 21.35], [5.61, 7.56, 21.5], [5.62, 9.44, 21.46], [-0.02, 9.39, 21.54], [-1.85, 3.77, 21.48], [1.85, 13.19, 21.45], [-3.77, 5.63, 21.53], [1.92, 7.55, 21.51], [1.92, 9.45, 21.46], [3.78, 9.48, 21.35], [1.86, 11.32, 21.38], [0.04, 7.58, 23.33], [-1.64, 5.63, 23.42], [0.0, 11.29, 23.3], [5.42, 9.5, 23.52], [3.68, 7.55, 23.36], [1.71, 13.01, 23.37], [-3.82, 3.85, 23.31], [2.11, 9.57, 23.36], [-1.84, 5.82, 25.31], [-0.07, 12.47, 25.54], [6.27, 7.48, 25.5], [5.63, 9.16, 25.34], [0.03, 9.61, 24.85], [1.86, 13.15, 25.28], [-3.65, 5.77, 24.85], [1.7, 7.45, 24.9], [1.88, 9.44, 25.27], [3.82, 8.79, 25.52], [2.47, 11.26, 25.46], [-1.99, 6.62, 44.16], [-2.87, 9.52, 44.14], [1.78, 2.82, 44.15], [0.91, 5.71, 44.12], [-3.43, 7.76, 44.29], [-4.02, 10.95, 44.39], [0.39, 4.0, 44.35], [-0.21, 7.09, 44.34], [-0.13, 0.75, 42.83], [-0.77, 3.86, 42.82], [-0.12, 8.27, 42.83], [-4.54, 7.62, 42.8], [2.19, 5.89, 42.77], [-2.15, 5.28, 42.79], [-5.3, 5.92, 42.79], [-5.89, 9.02, 42.8], [-2.03, 6.4, 41.18], [-2.66, 9.53, 41.18], [1.75, 2.61, 41.18], [1.12, 5.75, 41.18], [-3.49, 7.77, 41.2], [-4.04, 10.96, 41.21], [0.35, 4.03, 41.2], [-0.24, 7.14, 41.2], [-0.14, 0.73, 39.62], [-0.77, 3.87, 39.62], [-0.14, 8.27, 39.62], [-4.53, 7.64, 39.62], [2.18, 5.88, 39.62], [-2.16, 5.28, 39.62], [-5.31, 5.92, 39.62], [-5.9, 9.02, 39.62], [-2.03, 6.4, 38.04], [-2.66, 9.53, 38.04], [1.74, 2.6, 38.04], [1.13, 5.75, 38.04], [-3.48, 7.77, 38.04], [-4.04, 10.95, 38.04], [0.35, 4.03, 38.04], [-0.24, 7.13, 38.04], [-0.14, 0.73, 36.46], [-0.77, 3.87, 36.46], [-0.14, 8.27, 36.46], [-4.53, 7.64, 36.46], [2.18, 5.88, 36.46], [-2.16, 5.28, 36.46], [-5.31, 5.92, 36.46], [-5.9, 9.02, 36.46], [-2.03, 6.4, 34.88], [-2.66, 9.53, 34.88], [1.74, 2.6, 34.88], [1.13, 5.75, 34.88], [-3.48, 7.77, 34.88], [-4.04, 10.95, 34.88], [0.35, 4.03, 34.88], [-0.24, 7.13, 34.88], [-0.14, 0.73, 33.3], [-0.77, 3.87, 33.3], [-0.14, 8.27, 33.3], [-4.53, 7.64, 33.3], [2.18, 5.88, 33.3], [-2.16, 5.28, 33.3], [-5.31, 5.92, 33.3], [-5.9, 9.02, 33.3], [-2.04, 6.4, 31.71], [-2.65, 9.54, 31.71], [1.74, 2.6, 31.72], [1.13, 5.76, 31.72], [-3.48, 7.78, 31.71], [-4.05, 10.94, 31.72], [0.36, 4.03, 31.72], [-0.25, 7.12, 31.72], [-0.16, 0.72, 30.15], [-0.76, 3.89, 30.15], [-0.16, 8.25, 30.15], [-4.52, 7.65, 30.13], [2.19, 5.91, 30.16], [-2.17, 5.28, 30.13], [-5.29, 5.93, 30.15], [-5.92, 9.0, 30.16], [-2.08, 6.37, 28.53], [-2.64, 9.57, 28.54], [1.73, 2.59, 28.58], [1.15, 5.78, 28.58], [-3.45, 7.8, 28.54], [-4.07, 10.91, 28.58], [0.41, 4.06, 28.59], [-0.28, 7.09, 28.55], [-0.16, 0.77, 27.1], [-0.71, 3.94, 27.06], [-0.16, 8.32, 27.1], [-4.55, 7.72, 26.98], [2.27, 5.94, 27.1], [-2.21, 5.14, 27.01], [-5.22, 5.96, 27.07], [-5.95, 8.97, 27.1], [1.79, 10.4, 44.16], [0.9, 13.3, 44.14], [5.56, 6.6, 44.15], [4.69, 9.49, 44.12], [0.35, 11.53, 44.29], [-0.24, 14.72, 44.39], [4.17, 7.78, 44.35], [3.56, 10.87, 44.34], [3.65, 4.52, 42.83], [3.0, 7.64, 42.82], [-3.9, 4.5, 42.83], [-0.76, 11.4, 42.8], [-1.59, 2.11, 42.77], [1.62, 9.05, 42.79], [-1.52, 9.69, 42.79], [-2.12, 12.79, 42.8], [1.74, 10.18, 41.18], [1.12, 13.31, 41.18], [5.52, 6.39, 41.18], [4.9, 9.53, 41.18], [0.28, 11.55, 41.2], [-0.26, 14.73, 41.21], [4.13, 7.8, 41.2], [3.54, 10.91, 41.2], [3.63, 4.51, 39.62], [3.01, 7.64, 39.62], [-3.92, 4.49, 39.62], [-0.76, 11.41, 39.62], [-1.6, 2.11, 39.62], [1.62, 9.06, 39.62], [-1.53, 9.69, 39.62], [-2.12, 12.8, 39.62], [1.74, 10.17, 38.04], [1.12, 13.3, 38.04], [5.52, 6.38, 38.04], [4.9, 9.53, 38.04], [0.29, 11.55, 38.04], [-0.27, 14.72, 38.04], [4.13, 7.8, 38.04], [3.54, 10.91, 38.04], [3.63, 4.51, 36.46], [3.01, 7.64, 36.46], [-3.92, 4.49, 36.46], [-0.76, 11.41, 36.46], [-1.6, 2.11, 36.46], [1.62, 9.06, 36.46], [-1.53, 9.69, 36.46], [-2.12, 12.8, 36.46], [1.74, 10.17, 34.88], [1.12, 13.3, 34.88], [5.52, 6.38, 34.88], [4.9, 9.53, 34.88], [0.29, 11.55, 34.88], [-0.27, 14.72, 34.88], [4.13, 7.8, 34.88], [3.54, 10.91, 34.88], [3.63, 4.51, 33.3], [3.01, 7.64, 33.3], [-3.92, 4.49, 33.3], [-0.76, 11.41, 33.3], [-1.6, 2.11, 33.3], [1.62, 9.06, 33.3], [-1.53, 9.69, 33.3], [-2.12, 12.8, 33.3], [1.73, 10.17, 31.72], [1.12, 13.32, 31.72], [5.52, 6.37, 31.71], [4.9, 9.53, 31.72], [0.29, 11.56, 31.72], [-0.28, 14.71, 31.72], [4.14, 7.81, 31.72], [3.53, 10.9, 31.72], [3.61, 4.51, 30.14], [3.02, 7.66, 30.14], [-3.93, 4.49, 30.15], [-0.75, 11.42, 30.14], [-1.59, 2.13, 30.15], [1.6, 9.05, 30.15], [-1.52, 9.7, 30.13], [-2.14, 12.78, 30.14], [1.72, 10.17, 28.58], [1.15, 13.34, 28.56], [5.48, 6.34, 28.54], [4.91, 9.56, 28.56], [0.33, 11.59, 28.58], [-0.31, 14.67, 28.56], [4.19, 7.82, 28.56], [3.51, 10.87, 28.57], [3.54, 4.49, 27.04], [3.0, 7.71, 27.04], [-4.0, 4.48, 27.05], [-0.71, 11.52, 27.03], [-1.51, 2.2, 27.07], [1.58, 9.01, 27.08], [-1.46, 9.8, 27.02], [-2.2, 12.66, 27.03]], "largest_force_eV_per_A": 0.023}, "notes_on_the_results": {"warnings": ["LaAlO₃'s bare levels, and so the dipole, are those of its partly filled plane, and may be far from a real surface's. So may the line-up, where the crystals hardly bond."]}, "run_times": ["structure search with the learned potential PET-MAD and D3 (392 atoms): 2,029 s on 16 vCPUs (Intel Xeon).", "r²SCAN+rVV10 potentials and edges of a bulk crystal in our DFT code, 2 runs (5 to 8 atoms): 4 to 8 s each on 16 vCPUs (AMD EPYC, Intel Xeon).", "HSE06 band edges of a bulk crystal in our DFT code, 2 runs (5 to 8 atoms): 5 to 14 s each on 16 vCPUs (AMD EPYC, Intel Xeon).", "r²SCAN+rVV10 relaxation of a slab in our DFT code, 7 runs (192 to 392 atoms): 160 to 2,416 s each on 16 vCPUs (AMD EPYC, Intel Xeon).", "r²SCAN+rVV10 single point of a slab in our DFT code, 7 runs (192 to 392 atoms): 72 to 517 s each on 16 vCPUs (AMD EPYC)."]}